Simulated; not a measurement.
{"formula": "Y4N2Te3", "space_group": "P2_1/c", "property": "surface energy and band edges", "of": {"face": "(0 1 0)", "termination": "NTe, with Y at 0.80 Å beneath it as cut"}, "method": {"name": "r²SCAN+rVV10 on a slab", "program": "dft"}, "notes": ["The cut breaks 12.6 Y–Te (3.21 to 3.35 Å) and 5.0 Y–N (2.20 to 2.23 Å) bonds per nm², for the two new faces together.", "The slab is bare and stoichiometric. A learned potential (PET-OMat) chose its cut and starting positions, from which r²SCAN+rVV10 relaxed it, with its middle held.", "The values leave out spin–orbit coupling.", "The remaining notes are on the crystal's structure and ground state.", "The gap in r²SCAN+rVV10 is typically 20 to 30% too narrow, by our tests."], "caution": "Some of these results are doubtful; see the notes after them.", "structure": {"cell": {"a": 7.21, "b": 11.697, "c": 13.016, "beta": 122.13}, "sites": [["Y", "4e", 0.0608, 0.1586, 0.3876], ["Y", "4e", 0.1348, 0.105, 0.1653], ["Y", "4e", 0.2263, 0.6389, 0.8595], ["Y", "4e", 0.2952, 0.0834, 0.814], ["N", "4e", 0.0195, 0.0122, 0.2698], ["N", "4e", 0.0853, 0.2392, 0.7457], ["Te", "4e", 0.2218, 0.6519, 0.6018], ["Te", "4e", 0.3539, 0.5182, 0.103], ["Te", "4e", 0.4445, 0.1632, 0.0716]], "relaxed_in": "r²SCAN+rVV10", "starting_structure": "a guess, made by putting other elements into another crystal's structure, and relaxing or resizing it with learned potentials", "slab": {"atoms": 72, "thickness_A": 23.4, "surface_cell": {"a": 7.21, "b": 11.03, "gamma": 88.5}}}, "values": {"surface_energy_J_per_m2": null, "ionisation_energy_eV": null, "electron_affinity_eV": null}, "ground_state": {"method": "r²SCAN+rVV10", "program": "dft", "energy_above_hull_meV_per_atom": 1, "magnetic_order": "none"}, "notes_on_the_results": {"notes": ["More than 3.5 Å below the face, neighbouring atoms move 0.5 Å against each other as the slab relaxes, so it may no longer be a piece of this crystal. So its figures are unreliable, and none is given as a value."], "on_the_method": {"known_error": "None applies, since it gives no value."}}, "run_times": {"this_property": ["The learned potential PET-OMat, first guess at the structure, which DFT may not use (36 atoms): 10 s on 4 vCPUs (AMD EPYC).", "The learned potential PET-OMat, screening and relaxations of candidate slabs, 4 runs: from 88 s (at most 128 atoms, 1 face) to 9.6 min (at most 128 atoms, 12 faces) on 16 vCPUs, summing to 17 min.", "r²SCAN+rVV10 relaxation in a fixed cell, 6 runs (cell with vacuum): from 18 s (36 atoms, 6 k-points, 6 steps) to 3.0 min (108 atoms, 4 k-points, 7 steps) on 16 vCPUs, summing to 9.6 min.", "r²SCAN+rVV10 single point, 11 runs: from 7 s (36 atoms, 4 k-points, cell with vacuum) to 82 s (72 atoms, 6 k-points, cell with vacuum) on 16 vCPUs, summing to 4.8 min.", "r²SCAN+rVV10 single point with band energies, 5 runs: from 7 s (36 atoms, 12 k-points, bands at 1 k-point) to 6.5 min (108 atoms, 4 k-points, bands at 12 k-points, cell with vacuum) on 16 vCPUs, summing to 14 min.", "HSE06 single point with band energies (36 atoms, 6 k-points, bands at 3 k-points): 63 s on 32 vCPUs (Intel Xeon).", "HSE06 single point, 2 runs (cell with vacuum): 50 s (36 atoms, 4 k-points) and 4.3 min (72 atoms, 2 k-points) on 16 vCPUs.", "Together these used 14 vCPU-hours.", "These runs were for 3 cuts of its faces together."]}}